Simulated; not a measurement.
{"formula": "Fr2Na2IrO4", "space_group": "C2/m", "property": "effective masses", "method": {"name": "r²SCAN without spin–orbit coupling or phonons, as the bare bands' conductivity masses, averaged over each edge's carriers at 300 K", "program": "The DFT code and BoltzTraP2 26.3.1"}, "notes": ["A carrier's mass is the harmonic mean over directions.", "The distance to the next band is the least at one k-point, among the states within 0.1 eV of the edge.", "The masses are averaged over magnetic domains.", "Spin–orbit coupling on its heavy atoms can change the masses markedly.", "The moments are held in their order, which a real crystal may have lost at 300 K. Another order, even of nearly the same energy, can halve or double a heavy mass.", "Values are capped at 50 mₑ. A heavier mass is only rough, and the interpolation's noise can make it far too light.", "The remaining notes are on the crystal's structure and ground state.", "Nearly all the compounds of Fr from which the hull is built are copies of like elements' compounds, so a missing competing phase is likelier than usual.", "With spin–orbit coupling a gap in r²SCAN is usually too narrow, so it needn't be nearer the real one than the gap without.", "The magnetic orders were compared without spin–orbit coupling, which is strong on Ir, and can change which is lowest.", "r²SCAN can choose the wrong magnetic order, or give one to a crystal that really has none."], "caution": "Some of these results are doubtful; see the notes after them.", "values": {"electron_mass_mₑ": "over 50", "electron_masses_by_direction_mₑ": {"along c": "over 50", "along b": "over 50", "normal to the bc plane": "over 50"}, "electron_density_of_states_mass_mₑ": 19, "effective_density_of_conduction_states_at_300_K_per_cm3": 2.1e+21, "distance_to_the_next_conduction_band_of_its_spin_eV": 0.05, "hole_mass_mₑ": 26, "hole_masses_by_direction_mₑ": {"normal to the bc plane": 14, "along c": 40, "along b": "over 50"}, "hole_density_of_states_mass_mₑ": 9.6, "effective_density_of_valence_states_at_300_K_per_cm3": 7.5e+20, "distance_to_the_next_valence_band_of_its_spin_eV": 0.31}, "structure": {"cell": {"a": 12.135, "b": 5.985, "c": 9.748, "beta": 104.57}, "sites": [["Fr", "4i", 0.1634, 0, 0.3623], ["Fr", "4i", 0.1717, 0, 0.7448], ["Na", "4i", 0.2842, 0, 0.0757], ["Na", "4i", 0.476, 0, 0.8443], ["Ir", "2a", 0, 0, 0], ["Ir", "2d", 0, 0.5, 0.5], ["O", "4i", 0.3781, 0, 0.592], ["O", "4i", 0.3961, 0, 0.3142], ["O", "8j", 0.1151, 0.227, 0.0256]], "relaxed_in": "r²SCAN", "starting_structure": "a guess, made by putting other elements into another crystal's structure, with its cell estimated from like compounds, by learned potentials and a fit to DFT's volumes"}, "ground_state": {"method": "r²SCAN", "program": "dft", "energy_above_hull_meV_per_atom": 6, "magnetic_order": "antiferromagnetic"}, "notes_on_the_results": {"notes": ["Electrons: 140 mₑ along c, 230 along b and 350 normal to the bc plane, with a harmonic mean of 210. Their density-of-states mass, with all bands and valleys, is 19.0 mₑ. At the edge's own wavevector, the next band of its spin lies 0.06 eV higher. Among the states within 0.1 eV of the edge, that vertical distance falls to about 0.05 eV.", "Holes: 14.1 mₑ normal to the bc plane, 39.5 along c and 55 along b, with a harmonic mean of 26.2. Their density-of-states mass, with all bands and valleys, is 9.64 mₑ. At the edge's own wavevector, the next band of its spin lies 0.41 eV lower. Among the states within 0.1 eV of the edge, that vertical distance falls to about 0.31 eV.", "The gap of these bands, 0.82 eV, is well under HSE06's, 2.12, so their edges may be other states than the real ones, or have other shapes.", "The magnetic cell is twice as large as the crystal's primitive cell. That folds the bands, so the next band can be the same one, brought from another wavevector.", "The remaining notes are on the crystal's structure and ground state.", "The ground state's band edges weren't searched for again with spin–orbit coupling, so its gap with that may be too wide.", "Without a U, the gap in r²SCAN of a compound with moments on an open d shell can be several times too narrow."], "on_the_method": {"known_error": "We have no test on magnets or on bands as narrow as its electrons' and holes', whose masses depend strongly on the functional, and whose real carriers often hop as small polarons."}}, "run_times": {"this_property": ["r²SCAN single point with band energies, 4 runs (36 atoms, 64 k-points, spin-polarised): from 3.8 min (bands at 42 k-points) to 15 min (bands at 320 k-points) on 16 vCPUs (Intel Xeon), summing to 34 min.", "BoltzTraP2, band interpolation and Boltzmann transport (36 atoms, 14 bands, 93 irreducible k-points): 4 s on 4 vCPUs (Intel Xeon).", "Together these used 9.1 vCPU-hours."]}}